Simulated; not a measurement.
{"series": "Pairs of Li on a site of Al with a defect on a site of Al in wurtzite AlN, at the charge +1", "what_changes": "the partner", "about": "These values are gathered from the members' own records, and the series may have further members that aren't given here. A pair of members is compared in the methods that have both. The methods disagree on it if two put it in opposite orders, each by more than any stated margin, and it's otherwise too close to tell if one is within that margin. Signs are counted likewise. A percentage is null where the mean size is within the margin. Agreement between methods doesn't show that they're right.", "quantities": [{"quantity": "the relaxation volume with the Fermi level tied to the conduction band's edge, in Å³", "methods_and_checks": ["Plane-wave PAW DFT, from supercells' stresses, with each method on its own lattice. Against measurements, and as a share of their mean size, HSE06 missed the volumes of 12 dopants in Si, Ge, GaAs and diamond by 20% on average, the pressure shifts of 16 levels in Si, Ge, GaAs and InP by 19%, and the traceless dipoles of 6 defects in Si and diamond by 26%, with every clear sign right. Most of those levels' shifts are largely the band's own. No other host was checked, and so no oxide or nitride."], "members": [{"member": "Ge on a site of Al", "HSE06": 11.8, "DD-r²SCAN": 11.8, "r²SCAN": 11.2}, {"member": "Hf on a site of Al", "HSE06": 18.1, "DD-r²SCAN": 18.1, "r²SCAN": 17.6}, {"member": "Si on a site of Al", "HSE06": 7.9, "DD-r²SCAN": 8.0, "r²SCAN": 7.3}], "agreement": {"margin": 0.7, "all methods": {"on_each_member's_sign": {"agree": 3, "disagree": 0}, "on_each_pair's_order": {"agree": 3, "disagree": 0}}, "DD-r²SCAN against HSE06": {"on_each_member's_sign": {"agree": 3, "disagree": 0}, "on_each_pair's_order": {"agree": 3, "disagree": 0}, "mean_difference": 0.0333, "mean_absolute_difference_as_percent_of_the_mean_size": 0.3, "mean_absolute_difference_in_changes_between_members_as_percent_of_their_mean_size": 1.0}, "r²SCAN against HSE06": {"on_each_member's_sign": {"agree": 3, "disagree": 0}, "on_each_pair's_order": {"agree": 3, "disagree": 0}, "mean_difference": -0.567, "mean_absolute_difference_as_percent_of_the_mean_size": 4.5, "mean_absolute_difference_in_changes_between_members_as_percent_of_their_mean_size": 1.0}}}]}